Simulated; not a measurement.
{"formula": "RaBiPtO6", "space_group": "P312", "property": "Bader charges", "method": {"name": "r²SCAN, with Bader's analysis of the density", "program": "our DFT code", "known_error": "In our tests on over 100 crystals, our DFT code's and VASP's mean charges of an element differed by 0.01 e in the median, and by about 0.3 e at most, in perchlorates, where our DFT code's match a calculation with all the electrons."}, "notes": ["Sites are numbered by element in the order of the structure's list, and are given only where an element's atoms differ by 0.05 e or more.", "A range is over the atoms of one site, which the magnetic order or its distortion makes unlike.", "A Bader charge is not an oxidation state: in a salt it's usually smaller, and in an alloy it also counts how the atoms share the space.", "Our own script averages the atoms' charges, and gives any maximum of the density on a bond between two like atoms of a non-metal or metalloid to those atoms.", "The values leave out spin–orbit coupling.", "The remaining notes are on the crystal's structure and ground state.", "Nearly all the compounds of Ra from which the hull is built are copies of like elements' compounds, so a missing competing phase is likelier than usual.", "The magnetic orders were compared without spin–orbit coupling, which is strong on Pt, and can change which is lowest.", "r²SCAN can choose the wrong magnetic order, or give one to a crystal that really has none."], "caution": "The crystal's structure or ground state is in some doubt; see the notes after the results.", "values": {"mean_charges_e": {"Ra": 1.75, "Bi": 2.49, "Pt": 1.85, "O": -1.02}, "charges_of_unlike_sites_e": {"O": {"from": -1.04, "to": -0.96}}, "mean_basin_volumes_Å3": {"Ra": 30.6, "Bi": 13.7, "Pt": 11.9, "O": 16.0}}, "structure": {"cell": {"a": 5.461, "c": 5.955}, "sites": [["Ra", "1a", 0, 0, 0], ["Bi", "1d", "1/3", "2/3", 0.5], ["Pt", "1f", "2/3", "1/3", 0.5], ["O", "6l", 0.3887, 0.022, 0.6905]], "relaxed_in": "r²SCAN", "starting_structure": "a guess, made by putting other elements into another crystal's structure, with its cell estimated from like compounds, by learned potentials and a fit to DFT's volumes"}, "ground_state": {"method": "r²SCAN", "program": "our DFT code", "energy_above_hull_meV_per_atom": 33, "magnetic_order": "antiferromagnetic", "kind_of_order_is_decided_in_this_method": false}, "notes_on_the_results": {"notes": ["The remaining notes are on the crystal's structure and ground state.", "The magnetic order is undecided, since the lowest states are too close to rank with confidence.", "A distortion to a lower symmetry strains the crystal by up to 1.7% and shifts atoms by up to 0.04 Å, which is averaged out in the structure that is given.", "Without a U, the gap in r²SCAN of a compound with moments on an open d shell can be several times too narrow."]}, "run_times": {"this_property": ["Our DFT code, r²SCAN single point with Bader charges (18 atoms, 288 k-points, spin-polarised): 62 s on 16 vCPUs (Intel Xeon)."]}}